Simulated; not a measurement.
{"series": "Wet etching by OH⁻, with 3 further water molecules: Si–OSiH₃, with OH or H on the centre", "what_changes": "the number of H groups on the centre", "about": "These values are gathered from the members' own records, and the series may have further members that aren't given here. A pair of members is compared in the methods that have both. The methods disagree on it if two put it in opposite orders, each by more than any stated margin, and it's otherwise too close to tell if one is within that margin. Signs are counted likewise. A percentage is null where the mean size is within the margin. Agreement between methods doesn't show that they're right.", "quantities": [{"quantity": "the free-energy barrier at 25 °C, in kJ/mol, as the largest rise from the separate reactants, their complex or an intermediate", "methods_and_checks": ["Each cluster is a free molecule, whose name gives the bond that breaks after a dash, or as atoms 1 and 2 of its SMILES, and one step's rate isn't a film's etch rate. The functionals' values are def2-TZVPD single points by PySCF 2.15.1, in SMD water unless another continuum is named, on B3LYP-D4's structures, which a learned potential proposed, and with B3LYP-D4's vibrations. Any CCSD(T) is Psi4 1.11's DLPNO, with MP2's correction to the basis limit and ωB97M-V's solvation. The separate reactants are the cluster alone, and the etchant with its waters, each at 1 mol/L but for water, which is pure. Every method's barrier is along the path whose top is the lowest found by ωB97M-V, though it may start from a minimum beside that path, and every method's highest free energy is on that same path, which needn't be the lowest by the other methods. These calculations missed their check against measurements. ωB97M-V's barriers are 13 kJ/mol (17%) off on average for molecules in water, and order 49 of 53 clearly different pairs rightly, but its differences are about as far off as the measured ones are large. Against films' etch rates it's 27 kJ/mol (30%) off for Si, Ge and their compounds, and 44 (54%) too low for metals' oxides. It orders only 24 of 35 clear pairs of films rightly, and wrongly makes nitride faster than silica in dilute HF, and Ge slower than Si in H₂O₂.", "Water's own path also runs in such a bath, so a barrier above water's doesn't mean that this etchant slows the step."], "members": [{"member": "Si(OH)₃–OSiH₃", "note": "Associative.", "ωB97M-V": 55.4, "PBE0-D3(BJ)": 64.0, "LC-ωPBE-D3(BJ)": 59.8, "ωB97M-V in C-PCM": 52.2}, {"member": "SiH(OH)₂–OSiH₃", "note": "Associative.", "ωB97M-V": 51.5, "PBE0-D3(BJ)": 56.2, "r²SCAN-D4": 51.6, "LC-ωPBE-D3(BJ)": 54.3, "CCSD(T)": 54.0, "ωB97M-V in C-PCM": 43.2}, {"member": "SiH₂(OH)–OSiH₃", "note": "Associative.", "ωB97M-V": 48.8, "PBE0-D3(BJ)": 48.7, "r²SCAN-D4": 43.9, "LC-ωPBE-D3(BJ)": 49.8, "CCSD(T)": 55.3, "ωB97M-V in C-PCM": 39.6}, {"member": "SiH₃–OSiH₃", "note": "Associative.", "ωB97M-V": 32.0, "PBE0-D3(BJ)": 30.7, "r²SCAN-D4": 28.4, "LC-ωPBE-D3(BJ)": 33.8, "CCSD(T)": 38.3, "ωB97M-V in C-PCM": 30.6}]}, {"quantity": "the path's highest free energy above the separate reactants at 25 °C, in kJ/mol", "methods_and_checks": ["Each cluster is a free molecule, whose name gives the bond that breaks after a dash, or as atoms 1 and 2 of its SMILES, and one step's rate isn't a film's etch rate. The functionals' values are def2-TZVPD single points by PySCF 2.15.1, in SMD water unless another continuum is named, on B3LYP-D4's structures, which a learned potential proposed, and with B3LYP-D4's vibrations. Any CCSD(T) is Psi4 1.11's DLPNO, with MP2's correction to the basis limit and ωB97M-V's solvation. The separate reactants are the cluster alone, and the etchant with its waters, each at 1 mol/L but for water, which is pure. Every method's barrier is along the path whose top is the lowest found by ωB97M-V, though it may start from a minimum beside that path, and every method's highest free energy is on that same path, which needn't be the lowest by the other methods. These calculations missed their check against measurements. ωB97M-V's barriers are 13 kJ/mol (17%) off on average for molecules in water, and order 49 of 53 clearly different pairs rightly, but its differences are about as far off as the measured ones are large. Against films' etch rates it's 27 kJ/mol (30%) off for Si, Ge and their compounds, and 44 (54%) too low for metals' oxides. It orders only 24 of 35 clear pairs of films rightly, and wrongly makes nitride faster than silica in dilute HF, and Ge slower than Si in H₂O₂.", "Water's own path also runs in such a bath, so a barrier above water's doesn't mean that this etchant slows the step."], "members": [{"member": "Si(OH)₃–OSiH₃", "ωB97M-V": 37.4, "PBE0-D3(BJ)": 42.7, "LC-ωPBE-D3(BJ)": 46.1, "CCSD(T)": 41.6, "ωB97M-V in C-PCM": 31.7}, {"member": "SiH(OH)₂–OSiH₃", "ωB97M-V": 36.7, "PBE0-D3(BJ)": 38.5, "r²SCAN-D4": 30.1, "LC-ωPBE-D3(BJ)": 44.9, "CCSD(T)": 41.1, "ωB97M-V in C-PCM": 26.4}, {"member": "SiH₂(OH)–OSiH₃", "ωB97M-V": 34.5, "PBE0-D3(BJ)": 33.5, "r²SCAN-D4": 25.9, "LC-ωPBE-D3(BJ)": 39.6, "CCSD(T)": 39.7, "ωB97M-V in C-PCM": 26.2}, {"member": "SiH₃–OSiH₃", "ωB97M-V": 32.0, "PBE0-D3(BJ)": 30.7, "r²SCAN-D4": 28.4, "LC-ωPBE-D3(BJ)": 33.8, "CCSD(T)": 38.3, "ωB97M-V in C-PCM": 30.6}]}]}